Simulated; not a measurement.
{"series": "Local modes of B on a site of Ge paired with another defect, in germanium", "what_changes": "the partner, with the pair's charge", "about": "These values are gathered from the members' own records, and the series may have further members that aren't given here. A pair of members is compared in the methods that have both. The methods disagree on it if two put it in opposite orders, each by more than any stated margin, and it's otherwise too close to tell if one is within that margin. Signs are counted likewise. A percentage is null where the mean size is within the margin. Agreement between methods doesn't show that they're right.", "quantities": [{"quantity": "the harmonic wavenumber of the highest local vibrational mode of the defect's light atoms and their neighbours, in cm⁻¹", "methods_and_checks": ["Plane-wave PAW DFT in VASP, by finite displacements, in cells of 64 to 224 sites. Each method relaxes the defect itself, on one fixed lattice. A mode counts as local only outside the host's phonon bands, so a defect with none may still vibrate faster than one whose mode lies in a gap between them. Another method's value is for the mode that is highest in r²SCAN, though it may not be that method's own highest. It's r²SCAN's value times their ratio, which may be from a smaller cell or fewer k-points. A small v is a vacancy. For modes of heavier atoms, r²SCAN passed a check against 45 measured lines in semiconductors, with none in an oxide. It found no mode for one. Its harmonic values of the rest were 2.0% off on average and 9% at worst, and its changes between defects in one host were 8% off, with the right sign in 269 of the 270 that were over 3%. HSE06 was about 2% off, and PBEsol and RPBE 3 to 4% too low."], "members": [{"member": "B_Ge–Li_i(0)", "note": "In r²SCAN it lies 92% above the host's phonon bands. The light atom with the largest share is B (91%), which is nearest to Ge at 2.15 Å and Ge at 2.20 Å. It's sensitive to the cell's size.", "r²SCAN": 570.0, "PBEsol": 569.0, "RPBE": 580.0}, {"member": "B_Ge–N_Ge(0)", "note": "In r²SCAN it lies 108% above the host's phonon bands. The light atom with the largest share is B (92%), which is nearest to Ge at 2.08 Å and Ge at 2.08 Å.", "r²SCAN": 616.0, "HSE06": 624.0, "PBEsol": 621.0, "RPBE": 628.0}, {"member": "B_Ge–F_i(0)", "note": "In r²SCAN it lies 129% above the host's phonon bands. The light atom with the largest share is B (69%), which is nearest to F at 1.49 Å and Ge at 2.13 Å.", "r²SCAN": 680.0, "HSE06": 727.0, "PBEsol": 728.0, "RPBE": 704.0}, {"member": "B_Ge–Si_Ge(-1)", "note": "In r²SCAN it lies 97% above the host's phonon bands. The light atom with the largest share is B (82%), which is nearest to Si at 2.09 Å and Ge at 2.17 Å.", "r²SCAN": 584.0, "HSE06": 594.0, "PBEsol": 579.0, "RPBE": 596.0}, {"member": "B_Ge–P_Ge(0)", "note": "In r²SCAN it lies 76% above the host's phonon bands. The light atom with the largest share is B (92%), which is nearest to P at 2.07 Å and Ge at 2.18 Å.", "r²SCAN": 522.0, "HSE06": 538.0, "PBEsol": 517.0, "RPBE": 529.0}, {"member": "B_Ge–S_Ge(+1)", "note": "In r²SCAN it lies 106% above the host's phonon bands. The light atom with the largest share is B (92%), which is nearest to Ge at 2.09 Å and Ge at 2.09 Å.", "r²SCAN": 612.0, "HSE06": 621.0, "PBEsol": 610.0, "RPBE": 619.0}, {"member": "As_Ge–B_Ge(0)", "note": "In r²SCAN it lies 81% above the host's phonon bands. The light atom with the largest share is B (93%), which is nearest to Ge at 2.16 Å and Ge at 2.16 Å.", "r²SCAN": 537.0, "HSE06": 555.0, "PBEsol": 537.0, "RPBE": 549.0}, {"member": "B_Ge–Sn_Ge(-1)", "note": "In r²SCAN it lies 86% above the host's phonon bands. The light atom with the largest share is B (93%), which is nearest to Ge at 2.13 Å and Ge at 2.13 Å.", "r²SCAN": 552.0, "HSE06": 569.0, "PBEsol": 555.0, "RPBE": 566.0}, {"member": "B_Ge–Sb_Ge(0)", "note": "In r²SCAN it lies 85% above the host's phonon bands. The light atom with the largest share is B (93%), which is nearest to Ge at 2.15 Å and Ge at 2.15 Å.", "r²SCAN": 549.0, "HSE06": 565.0, "PBEsol": 548.0, "RPBE": 559.0}, {"member": "B_Ge–Bi_Ge(0)", "note": "In r²SCAN it lies 89% above the host's phonon bands. The light atom with the largest share is B (93%), which is nearest to Ge at 2.13 Å and Ge at 2.13 Å.", "r²SCAN": 561.0, "HSE06": 575.0, "PBEsol": 554.0, "RPBE": 568.0}], "agreement": {"margin": 10.0, "all methods": {"on_each_member's_sign": {"agree": 10, "disagree": 0}, "on_each_pair's_order": {"agree": 38, "disagree": 0, "too_close_to_tell": 7}}, "PBEsol against r²SCAN": {"on_each_member's_sign": {"agree": 10, "disagree": 0}, "on_each_pair's_order": {"agree": 39, "disagree": 0, "too_close_to_tell": 6}, "mean_difference": 3.5, "mean_absolute_difference_as_percent_of_the_mean_size": 1.3, "mean_absolute_difference_in_changes_between_members_as_percent_of_their_mean_size": 25.5}, "RPBE against r²SCAN": {"on_each_member's_sign": {"agree": 10, "disagree": 0}, "on_each_pair's_order": {"agree": 39, "disagree": 0, "too_close_to_tell": 6}, "mean_difference": 11.5, "mean_absolute_difference_as_percent_of_the_mean_size": 2.0, "mean_absolute_difference_in_changes_between_members_as_percent_of_their_mean_size": 9.8}, "HSE06 against r²SCAN": {"on_each_member's_sign": {"agree": 9, "disagree": 0}, "on_each_pair's_order": {"agree": 31, "disagree": 0, "too_close_to_tell": 5}, "mean_difference": 17.2, "mean_absolute_difference_as_percent_of_the_mean_size": 3.0, "mean_absolute_difference_in_changes_between_members_as_percent_of_their_mean_size": 19.4}}}]}